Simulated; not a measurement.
{"formula": "Ra2US4", "space_group": "Pbam", "property": "Bader charges", "method": {"name": "r²SCAN+rVV10, with Bader's analysis of the density", "program": "our DFT code", "known_error": "In our tests on over 100 crystals, our DFT code's and VASP's mean charges of an element differed by 0.01 e in the median, and by about 0.3 e at most, in perchlorates, where our DFT code's match a calculation with all the electrons."}, "notes": ["A Bader charge is not an oxidation state: in a salt it's usually smaller, and in an alloy it also counts how the atoms share the space.", "Our own script averages the atoms' charges, and gives any maximum of the density on a bond between two like atoms of a non-metal or metalloid to those atoms.", "The values leave out spin–orbit coupling.", "The remaining notes are on the crystal's structure and ground state.", "Nearly all the compounds of Ra from which the hull is built are copies of like elements' compounds, so a missing competing phase is likelier than usual.", "A partly filled 5f shell has several states in r²SCAN, and a calculation can end in one that is up to 0.1 eV per atom above the lowest, with another gap and another ranking of the magnetic orders.", "The ground state's moments on uranium are the spins alone, without the orbital moments that spin–orbit coupling brings. The real moments on uranium, and their order, may be quite different, or they may vanish.", "r²SCAN puts the filled 5f levels of uranium too high and the empty ones too low, so the real gap may be much wider than r²SCAN's.", "With spin–orbit coupling a gap in r²SCAN+rVV10 is usually too narrow, so it needn't be nearer the real one than the gap without.", "r²SCAN+rVV10 can choose the wrong magnetic order, or give one to a crystal that really has none."], "caution": "The crystal's structure or ground state is in some doubt; see the notes after the results.", "structure": {"cell": {"a": 7.909, "b": 12.601, "c": 4.369}, "sites": [["Ra", "4g", 0.0763, 0.3216, 0], ["U", "2b", 0, 0, 0.5], ["S", "4g", 0.209, 0.0521, 0], ["S", "4h", 0.1326, 0.8073, 0.5]], "relaxed_in": "r²SCAN+rVV10", "starting_structure": "a guess, made by putting other elements into another crystal's structure, with its cell estimated from like compounds, by learned potentials and a fit to DFT's volumes"}, "values": {"mean_charges_e": {"Ra": 1.51, "U": 2.15, "S": -1.29}, "mean_basin_volumes_Å3": {"Ra": 31.4, "U": 20.6, "S": 33.1}}, "ground_state": {"method": "r²SCAN+rVV10", "program": "our DFT code", "energy_above_hull_meV_per_atom": 25, "magnetic_order": "ferromagnetic", "kind_of_order_is_decided_in_this_method": false}, "notes_on_the_results": {"notes": ["The remaining notes are on the crystal's structure and ground state.", "The magnetic order is undecided, since the lowest states are too close to rank with confidence."]}, "run_times": {"this_property": ["Our DFT code, r²SCAN+rVV10 single point with Bader charges (14 atoms, 135 k-points, spin-polarised): 2.3 min on 16 vCPUs (Intel Xeon)."]}}